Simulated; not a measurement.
{"series": "Adsorption of the methylaluminium chlorides on fluorinated bixbyite Y₂O₃(111), with 9.3 F per nm²", "what_changes": "the number of Cl", "about": "These values are gathered from the members' own records, and the series may have further members that aren't given here. A pair of members is compared in the methods that have both. The methods disagree on it if two put it in opposite orders, each by more than any stated margin, and it's otherwise too close to tell if one is within that margin. Signs are counted likewise. A percentage is null where the mean size is within the margin. Agreement between methods doesn't show that they're right.", "quantities": [{"quantity": "adsorption energy, in eV", "methods_and_checks": ["Plane-wave PAW DFT, with one adsorbate in a periodic slab's cell. A learned potential proposed the poses, r²SCAN+rVV10 relaxed the best, and the other functionals took its lowest structure, which they relaxed again on metals and left as it was elsewhere, so another form may be lower in them. Each value is for the lowest structure found in which the adsorbate stays whole, counted from the clean slab and the free adsorbate, and is negative for binding. A member that reacted in every start, or in effect in its lowest structure, is missing. Reactions weren't searched for and no barrier was calculated, so a member with no remark on a lower product may be only metastable too. Members can also differ in their cell, as each one's coverage shows, and unlike surfaces in their slab's thickness and in how fully they're ended."], "members": [{"member": "AlMe3", "note": "0.5 per nm²; Al bonded to the surface's O at 1.82 Å; counted from the monomer, though its vapour can be largely dimers; its class is unchecked against measurements", "r²SCAN+rVV10": -2.2, "rev-vdW-DF2": -1.8, "RPBE-D3": -1.64, "HSE06-D3": -2.3, "ωB97M-V": -2.2}, {"member": "AlMe2Cl", "note": "0.5 per nm²; Cl bonded to the surface's Y at 2.80 Å; counted from the monomer, though its vapour can be largely dimers; its class is unchecked against measurements", "r²SCAN+rVV10": -2.66, "rev-vdW-DF2": -2.26, "RPBE-D3": -2.05, "HSE06-D3": -2.78, "ωB97M-V": -2.69}, {"member": "AlCl3", "note": "0.5 per nm²; Al bonded to the surface's O at 1.75 Å; counted from the monomer, though its vapour can be largely dimers; its class is unchecked against measurements", "r²SCAN+rVV10": -3.29, "rev-vdW-DF2": -2.83, "RPBE-D3": -2.54, "HSE06-D3": -3.44, "ωB97M-V": -3.35}], "agreement": {"margin": 0.05, "all methods": {"on_each_member's_sign": {"agree": 3, "disagree": 0}, "on_each_pair's_order": {"agree": 3, "disagree": 0}}, "rev-vdW-DF2 against r²SCAN+rVV10": {"on_each_member's_sign": {"agree": 3, "disagree": 0}, "on_each_pair's_order": {"agree": 3, "disagree": 0}, "mean_difference": 0.42, "mean_absolute_difference_as_percent_of_the_mean_size": 15.5, "mean_absolute_difference_in_changes_between_members_as_percent_of_their_mean_size": 5.5}, "RPBE-D3 against r²SCAN+rVV10": {"on_each_member's_sign": {"agree": 3, "disagree": 0}, "on_each_pair's_order": {"agree": 3, "disagree": 0}, "mean_difference": 0.64, "mean_absolute_difference_as_percent_of_the_mean_size": 23.6, "mean_absolute_difference_in_changes_between_members_as_percent_of_their_mean_size": 17.4}, "HSE06-D3 against r²SCAN+rVV10": {"on_each_member's_sign": {"agree": 3, "disagree": 0}, "on_each_pair's_order": {"agree": 3, "disagree": 0}, "mean_difference": -0.123, "mean_absolute_difference_as_percent_of_the_mean_size": 4.5, "mean_absolute_difference_in_changes_between_members_as_percent_of_their_mean_size": 4.6}, "ωB97M-V against r²SCAN+rVV10": {"on_each_member's_sign": {"agree": 3, "disagree": 0}, "on_each_pair's_order": {"agree": 3, "disagree": 0}, "mean_difference": -0.03, "mean_absolute_difference_as_percent_of_the_mean_size": 1.1, "mean_absolute_difference_in_changes_between_members_as_percent_of_their_mean_size": 5.5}}}]}